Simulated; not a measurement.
{"series": "Adsorption of EtOH on wurtzite ZnO(10-10)", "what_changes": "how the surface is ended", "about": "These values are gathered from the members' own records, and the series may have further members that aren't given here. A pair of members is compared in the methods that have both. The methods disagree on it if two put it in opposite orders, each by more than any stated margin, and it's otherwise too close to tell if one is within that margin. Signs are counted likewise. A percentage is null where the mean size is within the margin. Agreement between methods doesn't show that they're right.", "quantities": [{"quantity": "adsorption energy, in eV", "methods_and_checks": ["Plane-wave PAW DFT, with one adsorbate in a periodic slab's cell. A learned potential proposed the poses, r²SCAN+rVV10 relaxed the best, and the other functionals took its lowest structure, which they relaxed again on metals and left as it was elsewhere, so another form may be lower in them. Each value is for the lowest structure found in which the adsorbate stays whole, counted from the clean slab and the free adsorbate, and is negative for binding. A member that reacted in every start, or in effect in its lowest structure, is missing. Reactions weren't searched for and no barrier was calculated, so a member with no remark on a lower product may be only metastable too. Members can also differ in their cell, as each one's coverage shows, and unlike surfaces in their slab's thickness and in how fully they're ended."], "members": [{"member": "bare wurtzite ZnO(10-10)", "note": "0.7 per nm²; O bonded to the surface's Zn at 2.02 Å, hydrogen-bonded", "r²SCAN+rVV10": -1.57, "rev-vdW-DF2": -1.37, "RPBE-D3": -1.46, "HSE06-D3": -1.49, "ωB97M-V": -1.53}, {"member": "fluorinated wurtzite ZnO(10-10), with 11.9 F per nm²", "note": "0.7 per nm²; O bonded to the surface's Zn at 2.01 Å, hydrogen-bonded; counted from a metastable form of the clean slab; its class is unchecked against measurements", "r²SCAN+rVV10": -1.13, "rev-vdW-DF2": -0.93, "RPBE-D3": -0.89, "HSE06-D3": -0.98, "ωB97M-V": -1.03}, {"member": "hydroxylated wurtzite ZnO(10-10), with 3.0 terminal OH, 3.0 bridging OH and 3.0 H₂O per nm²", "note": "0.7 per nm²; hydrogen-bonded; its class is unchecked against measurements", "r²SCAN+rVV10": -0.82, "rev-vdW-DF2": -0.71, "RPBE-D3": -0.68, "HSE06-D3": -0.77, "ωB97M-V": -0.74}], "agreement": {"margin": 0.05, "all methods": {"on_each_member's_sign": {"agree": 3, "disagree": 0}, "on_each_pair's_order": {"agree": 3, "disagree": 0}}, "rev-vdW-DF2 against r²SCAN+rVV10": {"on_each_member's_sign": {"agree": 3, "disagree": 0}, "on_each_pair's_order": {"agree": 3, "disagree": 0}, "mean_difference": 0.17, "mean_absolute_difference_as_percent_of_the_mean_size": 14.5, "mean_absolute_difference_in_changes_between_members_as_percent_of_their_mean_size": 12.0}, "RPBE-D3 against r²SCAN+rVV10": {"on_each_member's_sign": {"agree": 3, "disagree": 0}, "on_each_pair's_order": {"agree": 3, "disagree": 0}, "mean_difference": 0.163, "mean_absolute_difference_as_percent_of_the_mean_size": 13.9, "mean_absolute_difference_in_changes_between_members_as_percent_of_their_mean_size": 17.3}, "HSE06-D3 against r²SCAN+rVV10": {"on_each_member's_sign": {"agree": 3, "disagree": 0}, "on_each_pair's_order": {"agree": 3, "disagree": 0}, "mean_difference": 0.0933, "mean_absolute_difference_as_percent_of_the_mean_size": 8.0, "mean_absolute_difference_in_changes_between_members_as_percent_of_their_mean_size": 13.3}, "ωB97M-V against r²SCAN+rVV10": {"on_each_member's_sign": {"agree": 3, "disagree": 0}, "on_each_pair's_order": {"agree": 3, "disagree": 0}, "mean_difference": 0.0733, "mean_absolute_difference_as_percent_of_the_mean_size": 6.2, "mean_absolute_difference_in_changes_between_members_as_percent_of_their_mean_size": 8.0}}}]}